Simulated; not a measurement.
{"series": "Pairs of O on a site of C with a defect on a site of C in 4H-SiC, at the charge 0", "what_changes": "the partner", "about": "These values are gathered from the members' own records, and the series may have further members that aren't given here. A pair of members is compared in the methods that have both. The methods disagree on it if two put it in opposite orders, each by more than any stated margin, and it's otherwise too close to tell if one is within that margin. Signs are counted likewise. A percentage is null where the mean size is within the margin. Agreement between methods doesn't show that they're right.", "quantities": [{"quantity": "the relaxation volume, in Å³", "methods_and_checks": ["Plane-wave PAW DFT, from supercells' stresses, with each method on its own lattice. Against measurements, and as a share of their mean size, HSE06 missed the volumes of 12 dopants in Si, Ge, GaAs and diamond by 20% on average, the pressure shifts of 16 levels in Si, Ge, GaAs and InP by 19%, and the traceless dipoles of 6 defects in Si and diamond by 26%, with every clear sign right. Most of those levels' shifts are largely the band's own. No other host was checked, and so no oxide or nitride."], "members": [{"member": "B on a site of C", "HSE06": 6.3, "DD-r²SCAN": 6.4, "r²SCAN": 6.4}, {"member": "O on a site of C", "HSE06": 2.9, "DD-r²SCAN": 3.1, "r²SCAN": 3.3}, {"member": "S on a site of C", "HSE06": 14.4, "DD-r²SCAN": 14.7, "r²SCAN": 14.9}, {"member": "Si on a site of C", "HSE06": 16.8, "DD-r²SCAN": 17.1, "r²SCAN": 17.3}, {"member": "a vacancy of C", "HSE06": -1.7, "DD-r²SCAN": -1.5, "r²SCAN": -1.3}], "agreement": {"margin": 0.7, "all methods": {"on_each_member's_sign": {"agree": 5, "disagree": 0}, "on_each_pair's_order": {"agree": 10, "disagree": 0}}, "DD-r²SCAN against HSE06": {"on_each_member's_sign": {"agree": 5, "disagree": 0}, "on_each_pair's_order": {"agree": 10, "disagree": 0}, "mean_difference": 0.22, "mean_absolute_difference_as_percent_of_the_mean_size": 2.6, "mean_absolute_difference_in_changes_between_members_as_percent_of_their_mean_size": 1.0}, "r²SCAN against HSE06": {"on_each_member's_sign": {"agree": 5, "disagree": 0}, "on_each_pair's_order": {"agree": 10, "disagree": 0}, "mean_difference": 0.38, "mean_absolute_difference_as_percent_of_the_mean_size": 4.5, "mean_absolute_difference_in_changes_between_members_as_percent_of_their_mean_size": 1.9}}}]}